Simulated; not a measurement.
{"series": "Adsorption of benzotriazole on α-Al₂O₃(0001)", "what_changes": "how the surface is ended", "about": "These values are gathered from the members' own records, and the series may have further members that aren't given here. A pair of members is compared in the methods that have both. The methods disagree on it if two put it in opposite orders, each by more than any stated margin, and it's otherwise too close to tell if one is within that margin. Signs are counted likewise. A percentage is null where the mean size is within the margin. Agreement between methods doesn't show that they're right.", "quantities": [{"quantity": "adsorption energy, in eV", "methods_and_checks": ["Plane-wave PAW DFT, with one adsorbate in a periodic slab's cell. A learned potential proposed the poses, r²SCAN+rVV10 relaxed the best, and the other functionals took its lowest structure, which they relaxed again on metals and left as it was elsewhere, so another form may be lower in them. Each value is for the lowest structure found in which the adsorbate stays whole, counted from the clean slab and the free adsorbate, and is negative for binding. A member that reacted in every start, or in effect in its lowest structure, is missing. Reactions weren't searched for and no barrier was calculated, so a member with no remark on a lower product may be only metastable too. Members can also differ in their cell, as each one's coverage shows, and unlike surfaces in their slab's thickness and in how fully they're ended."], "members": [{"member": "bare α-Al₂O₃(0001)", "note": "0.7 per nm²; N bonded to the surface's Al at 1.97 Å, hydrogen-bonded", "r²SCAN+rVV10": -2.06, "rev-vdW-DF2": -1.9, "RPBE-D3": -1.88, "HSE06-D3": -2.15, "ωB97M-V": -1.96}, {"member": "fluorinated α-Al₂O₃(0001), with 15.3 bridging F per nm²", "note": "0.7 per nm²; no bond to the surface; its class is unchecked against measurements", "r²SCAN+rVV10": -0.55, "rev-vdW-DF2": -0.46, "RPBE-D3": -0.49, "HSE06-D3": -0.61, "ωB97M-V": -0.59}, {"member": "hydroxylated α-Al₂O₃(0001), with 15.3 bridging OH per nm²", "note": "0.7 per nm²; hydrogen-bonded; its class is unchecked against measurements", "r²SCAN+rVV10": -1.02, "rev-vdW-DF2": -0.94, "RPBE-D3": -0.99, "HSE06-D3": -1.08, "ωB97M-V": -1.04}], "agreement": {"margin": 0.05, "all methods": {"on_each_member's_sign": {"agree": 3, "disagree": 0}, "on_each_pair's_order": {"agree": 3, "disagree": 0}}, "rev-vdW-DF2 against r²SCAN+rVV10": {"on_each_member's_sign": {"agree": 3, "disagree": 0}, "on_each_pair's_order": {"agree": 3, "disagree": 0}, "mean_difference": 0.11, "mean_absolute_difference_as_percent_of_the_mean_size": 9.1, "mean_absolute_difference_in_changes_between_members_as_percent_of_their_mean_size": 5.3}, "RPBE-D3 against r²SCAN+rVV10": {"on_each_member's_sign": {"agree": 3, "disagree": 0}, "on_each_pair's_order": {"agree": 3, "disagree": 0}, "mean_difference": 0.09, "mean_absolute_difference_as_percent_of_the_mean_size": 7.4, "mean_absolute_difference_in_changes_between_members_as_percent_of_their_mean_size": 9.9}, "HSE06-D3 against r²SCAN+rVV10": {"on_each_member's_sign": {"agree": 3, "disagree": 0}, "on_each_pair's_order": {"agree": 3, "disagree": 0}, "mean_difference": -0.07, "mean_absolute_difference_as_percent_of_the_mean_size": 5.8, "mean_absolute_difference_in_changes_between_members_as_percent_of_their_mean_size": 2.0}, "ωB97M-V against r²SCAN+rVV10": {"on_each_member's_sign": {"agree": 3, "disagree": 0}, "on_each_pair's_order": {"agree": 3, "disagree": 0}, "mean_difference": 0.0133, "mean_absolute_difference_as_percent_of_the_mean_size": 4.4, "mean_absolute_difference_in_changes_between_members_as_percent_of_their_mean_size": 9.3}}}]}